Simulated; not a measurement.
{"series": "Pairs of Be on a site of Si with a defect on a site of C in 4H-SiC, at the charge 0", "what_changes": "the partner", "about": "These values are gathered from the members' own records, and the series may have further members that aren't given here. A pair of members is compared in the methods that have both. The methods disagree on it if two put it in opposite orders, each by more than any stated margin, and it's otherwise too close to tell if one is within that margin. Signs are counted likewise. A percentage is null where the mean size is within the margin. Agreement between methods doesn't show that they're right.", "quantities": [{"quantity": "the relaxation volume, in Å³", "methods_and_checks": ["Plane-wave PAW DFT, from supercells' stresses, with each method on its own lattice. Against measurements, and as a share of their mean size, HSE06 missed the volumes of 12 dopants in Si, Ge, GaAs and diamond by 20% on average, the pressure shifts of 16 levels in Si, Ge, GaAs and InP by 19%, and the traceless dipoles of 6 defects in Si and diamond by 26%, with every clear sign right. Most of those levels' shifts are largely the band's own. No other host was checked, and so no oxide or nitride."], "members": [{"member": "Cl on a site of C", "HSE06": 8.1, "DD-r²SCAN": 8.2, "r²SCAN": 8.3}, {"member": "N on a site of C", "HSE06": -3.5, "DD-r²SCAN": -3.3, "r²SCAN": -3.9}, {"member": "O on a site of C", "HSE06": -2.7, "DD-r²SCAN": -2.7, "r²SCAN": -2.7}, {"member": "P on a site of C", "HSE06": 7.8, "DD-r²SCAN": 8.0, "r²SCAN": 8.2, "HSEsol": 7.6}, {"member": "S on a site of C", "HSE06": 6.6, "DD-r²SCAN": 6.8, "r²SCAN": 6.8, "HSEsol": 6.4}], "agreement": {"margin": 0.7, "all methods": {"on_each_member's_sign": {"agree": 5, "disagree": 0}, "on_each_pair's_order": {"agree": 8, "disagree": 0, "too_close_to_tell": 2}}, "DD-r²SCAN against HSE06": {"on_each_member's_sign": {"agree": 5, "disagree": 0}, "on_each_pair's_order": {"agree": 8, "disagree": 0, "too_close_to_tell": 2}, "mean_difference": 0.14, "mean_absolute_difference_as_percent_of_the_mean_size": 2.4, "mean_absolute_difference_in_changes_between_members_as_percent_of_their_mean_size": 1.5}, "r²SCAN against HSE06": {"on_each_member's_sign": {"agree": 5, "disagree": 0}, "on_each_pair's_order": {"agree": 9, "disagree": 0, "too_close_to_tell": 1}, "mean_difference": 0.08, "mean_absolute_difference_as_percent_of_the_mean_size": 4.2, "mean_absolute_difference_in_changes_between_members_as_percent_of_their_mean_size": 5.3}, "HSEsol against HSE06": {"on_each_member's_sign": {"agree": 2, "disagree": 0}, "on_each_pair's_order": {"agree": 1, "disagree": 0}, "mean_difference": -0.2, "mean_absolute_difference_as_percent_of_the_mean_size": 2.8, "mean_absolute_difference_in_changes_between_members_as_percent_of_their_mean_size": 0.0}}}]}